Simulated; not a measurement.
{"material": "amorphous Al₃₉Si₃₉La₂₂ oxynitride with 34% N", "family": "silicate, aluminate and oxynitride glasses", "design": {"Al": 39, "Mg": 0, "Sr": 0, "La": 22, "Y": 0, "Sc": 0, "Ta": 0, "Ti": 0, "nitrogen": 34}, "nominal_atomic_percent": {"Al": 15.93, "Si": 15.93, "La": 8.98, "O": 39.05, "N": 20.11}, "method": "One small cell of this glass, which a learned potential quenched from the melt. r²SCAN in the DFT code relaxed the atoms without spin, in a cell whose volume the potential had set, and HSE06 was run on the result. A gap lies between a cell's highest filled and lowest empty levels at Γ, so tail and defect states count. The formation energy is from the elements' crystals and O₂ and N₂ molecules, with no correction. The quench is many orders of magnitude faster than any real melt's, and the glass has no hydrogen or pores, so a deposited film may be denser or lighter. This composition may crystallise, unmix or lose nitrogen when it is really melted.", "check_against_measurements": "None of these values has been checked against measurements.", "atoms_in_the_cell": {"Al": 13, "La": 7, "N": 16, "O": 32, "Si": 13}, "shows_crystalline_order": false, "formation_energy_ev_per_atom": -2.497, "r2scan_gap_ev": 3.325, "hse06_gap_ev": 4.287, "relaxation": {"converged": true, "steps": 7, "energy_change_ev": -0.116, "largest_force_left_ev_per_angstrom": 0.037}, "structure_from_the_learned_potential": {"cubic_cell_side_angstrom": 10.185, "positions_angstrom": {"Al": [[3.568, 1.946, 2.825], [9.925, 1.987, 8.583], [9.085, 6.886, 2.974], [5.617, 2.919, 8.08], [8.939, 4.136, 1.585], [6.529, 2.101, 3.112], [2.312, 8.071, 6.195], [1.127, 7.251, 8.389], [2.954, 4.93, 7.281], [6.364, 5.17, 2.862], [6.678, 4.208, 10.068], [8.663, 9.715, 4.568], [7.756, 1.586, 0.451]], "La": [[3.758, 6.538, 0.279], [4.757, 0.45, 0.139], [2.62, 0.961, 7.303], [4.369, 8.692, 3.407], [0.757, 9.806, 0.604], [7.228, 8.203, 9.915], [8.738, 4.931, 7.463]], "N": [[1.529, 7.528, 10.176], [0.709, 8.302, 7.002], [3.975, 2.36, 8.744], [0.917, 1.961, 4.699], [5.757, 8.567, 5.504], [2.644, 3.064, 1.292], [6.327, 4.669, 8.351], [6.143, 2.489, 6.314], [4.54, 4.72, 6.327], [5.121, 1.049, 2.539], [1.885, 4.527, 3.673], [8.122, 1.404, 4.394], [3.566, 2.549, 4.717], [7.134, 6.134, 6.114], [5.925, 3.699, 3.829], [0.467, 5.025, 1.244]], "O": [[6.504, 2.395, 9.636], [5.267, 7.06, 7.847], [10.152, 9.869, 3.592], [9.409, 1.487, 10.147], [8.853, 3.554, 5.221], [8.614, 2.438, 7.413], [8.403, 4.325, 10.106], [0.328, 0.644, 7.657], [2.934, 6.779, 2.413], [5.946, 6.728, 3.618], [2.526, 0.123, 9.637], [9.274, 7.4, 1.244], [8.611, 9.628, 6.287], [7.651, 2.705, 1.836], [1.284, 2.729, 8.953], [2.31, 0.573, 2.725], [0.47, 6.818, 3.657], [2.44, 6.574, 7.44], [8.109, 8.012, 4.076], [5.855, 5.145, 1.129], [9.143, 9.033, 8.909], [9.953, 6.21, 8.995], [8.172, 5.367, 2.702], [3.625, 8.978, 7.071], [2.267, 9.68, 5.078], [1.792, 3.919, 6.405], [10.051, 3.067, 2.653], [5.885, 9.488, 8.313], [7.211, 10.157, 0.69], [5.02, 8.331, 0.941], [2.792, 7.051, 4.854], [2.942, 4.687, 9.099]], "Si": [[5.221, 8.599, 7.117], [1.389, 3.944, 2.117], [9.725, 9.387, 7.418], [0.256, 6.473, 0.415], [5.786, 5.654, 7.08], [7.785, 2.325, 5.935], [1.994, 6.28, 3.658], [2.721, 3.132, 9.66], [9.551, 2.478, 4.151], [5.027, 3.41, 5.238], [1.366, 0.386, 4.067], [2.066, 3.326, 4.914], [6.758, 7.318, 4.957]]}}, "structure_relaxed_by_dft": {"cubic_cell_side_angstrom": 10.185, "positions_angstrom": {"Al": [[3.6, 1.953, 2.858], [9.927, 1.974, 8.568], [9.099, 6.863, 2.965], [5.614, 2.923, 8.079], [8.936, 4.129, 1.576], [6.531, 2.114, 3.102], [2.286, 8.049, 6.188], [1.121, 7.249, 8.398], [2.968, 4.943, 7.281], [6.361, 5.168, 2.848], [6.69, 4.215, 10.063], [8.671, 9.718, 4.558], [7.757, 1.579, 0.428]], "La": [[3.751, 6.551, 0.293], [4.764, 0.462, 0.159], [2.628, 0.93, 7.342], [4.359, 8.694, 3.405], [0.763, 9.789, 0.619], [7.229, 8.203, 9.913], [8.756, 4.953, 7.466]], "N": [[1.511, 7.527, 0.0], [0.669, 8.263, 6.99], [3.963, 2.357, 8.741], [0.923, 1.964, 4.704], [5.791, 8.57, 5.513], [2.63, 3.059, 1.286], [6.368, 4.671, 8.332], [6.151, 2.503, 6.308], [4.554, 4.734, 6.324], [5.14, 1.039, 2.555], [1.866, 4.516, 3.675], [8.127, 1.406, 4.384], [3.576, 2.553, 4.735], [7.162, 6.149, 6.121], [5.918, 3.704, 3.817], [0.45, 5.031, 1.252]], "O": [[6.495, 2.4, 9.639], [5.269, 7.055, 7.842], [10.153, 9.891, 3.57], [9.407, 1.486, 10.133], [8.846, 3.552, 5.209], [8.616, 2.446, 7.409], [8.413, 4.33, 10.094], [0.336, 0.621, 7.667], [2.934, 6.762, 2.428], [5.968, 6.725, 3.618], [2.516, 0.1, 9.657], [9.26, 7.389, 1.241], [8.616, 9.677, 6.275], [7.645, 2.702, 1.816], [1.279, 2.736, 8.918], [2.337, 0.569, 2.741], [0.478, 6.838, 3.661], [2.456, 6.587, 7.467], [8.129, 8.01, 4.069], [5.852, 5.142, 1.117], [9.106, 9.021, 8.883], [9.921, 6.223, 8.999], [8.175, 5.351, 2.708], [3.621, 8.955, 7.044], [2.232, 9.664, 5.077], [1.8, 3.949, 6.401], [10.036, 3.053, 2.642], [5.851, 9.487, 8.32], [7.218, 10.151, 0.711], [4.971, 8.363, 1.014], [2.796, 7.012, 4.873], [2.932, 4.696, 9.102]], "Si": [[5.212, 8.593, 7.117], [1.391, 3.946, 2.104], [9.713, 9.381, 7.414], [0.241, 6.475, 0.413], [5.807, 5.664, 7.075], [7.792, 2.331, 5.932], [1.993, 6.274, 3.671], [2.71, 3.147, 9.645], [9.557, 2.48, 4.148], [5.036, 3.433, 5.236], [1.372, 0.386, 4.062], [2.071, 3.326, 4.926], [6.773, 7.322, 4.951]]}}, "run_times": ["a learned potential's quench at 7 K/ps in LAMMPS, 4 melts to a run, 4 runs (397 to 399 atoms): 3,567 to 5,921 s each on 4 vCPUs (AMD EPYC).", "a learned potential's quench of 6 small cells in LAMMPS (81 atoms): 324 s on 4 vCPUs (AMD EPYC).", "r²SCAN relaxation, 6 runs (81 to 83 atoms): 23 to 82 s each on 16 vCPUs (AMD EPYC, Intel Xeon).", "r²SCAN single point, 6 runs (81 to 83 atoms): 6 to 13 s each on 16 vCPUs (AMD EPYC, Intel Xeon).", "HSE06 single point, 6 runs (81 to 83 atoms): 14 to 27 s each on 16 vCPUs (AMD EPYC)."]}